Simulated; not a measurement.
{"film": "amorphous InGaZnO₄ of low density (4.75 g/cm³)", "defect": "one added F", "series": "Added F atoms in amorphous InGaZnO₄ of low density (4.75 g/cm³), from site to site", "method": "Plane-wave PAW DFT in our DFT code, at the one k-point (¼, ¼, ¼) and at the film's own fixed lattice. r²SCAN found the structures, with the middle of a smooth cutoff at 330 eV in the searches and then at 540 eV. HSE06, DD-PBE0 and HISS are single points at those structures, at 510 eV. DD-PBE0 has 1/ε∞ = 0.337 of exact exchange, by the film's calculated ε∞, and HISS is a double range-separated hybrid. An even number of electrons was relaxed without spin, and then tested for a lower magnetic state in r²SCAN, but not in the hybrids. \"HSE06, relaxed\" is no single point, but has each structure converged again in HSE06. At each charge DFT relaxed starting structures about the site. Where a first round of those gave a form of the wanted sort, with an even number of electrons, a learned potential proposed more. The lowest form of that sort was taken, which needn't be the lowest in the cell. Where hops were searched, it then settled, step by step, into any lower minimum that it reaches with its charge kept, either over less than 0.2 eV or, if that minimum is no hop away, by a way no higher than its lowest hop. The film wasn't annealed about it. Only the ion F⁻ was searched, between the film's atoms or in the place of an O that it pushes out. The first starts lay within about 3.5 Å of the chosen O, and were followed wherever they relaxed to. A hop moves the defect by over 1.5 Å, or changes which anions are bonded to each other. It keeps its charge all the way, and in r²SCAN has a barrier back of at least 0.15 eV. Ways on which the charge leaves for a band weren't aimed at, and don't count. A move of under 2.5 Å counts only if the ion both loses a metal and gains one. Changing places with an O was hardly searched. A hop may only cross the void that it's in, and leaving that can take several times as much, so the lowest doesn't show how mobile it is. A hop's barrier is r²SCAN's highest saddle over the start, with no zero-point energy or correction for images. Where it has several, those within 0.1 eV of that one were tested too, and some lower ones, as where its prefactor is large. Its rate adds the waiting time over any of them that lengthens the wait by a quarter or more in some method. An untested one may still be the slowest. A rate is along that one way, and counts no time in any minimum but the start. A hop's end may fall further. A single hop may be undone, so these aren't the activation energies of diffusion. Climbing-image nudged elastic bands (NEBs) ran towards the likeliest neighbouring minima. A saddle was sought at each hump, and any that converged was relaxed down both sides, until saddles, or NEBs with no hump, joined the two ends, or a few rounds had run. The lowest hops found are given, with each sort of end in turn. Rates are from harmonic transition-state theory with quantum modes and no thermal expansion, times Skodje and Truhlar's tunnelling factor for a parabolic barrier. A prefactor is one saddle's rate divided by exp(−barrier/kT), so it includes the zero-point energy, which the barrier leaves out. Every method's rate has r²SCAN's prefactor, in which any other mode within 15 cm⁻¹ of zero counts as 15. The modes are the whole cell's, at the lower cutoff. Structures and charges are r²SCAN's. A way that was still unjoined after a few rounds of NEBs was dropped, unless those put it under every joined hop, in which case more were run. In, Ga and Zn count as bonded to O, F or N within 2.65, 2.35 and 2.5 Å, and to Cl within 0.35 more. Two anions are bonded within 2.1 Å, or 2.3 with Cl. A metal's count of O leaves out an added O₂. Its bond to O is broken or made if it passes that length by 0.15 Å on both sides.", "film's_making": "The film is modelled by 8 cubic, periodic and stoichiometric cells of 168 atoms, with no surface and no hydrogen of their own. A learned potential cooled each from a melt, at 10 K/ps from 1,900 to 700 K, in a swollen box that it then released, which left it less dense, with wider voids. r²SCAN relaxed the cells to zero pressure, though a cube keeps a shear stress of about 1 GPa, and aged them: it put a vacancy (neutral, and +2) or a proton at each O, or a hydride beside each metal atom, relaxed, undid that and relaxed again, and kept any form that was over 0.04 eV lower with no O–O or metal–metal bond. A wider search can still find lower ones. A sputtered or ALD film isn't made so, and its structure may differ.", "known_errors": "At 14 sites of seven such defects in two compositions, r²SCAN's search was repeated with about twice the starts and paths. Two, of F and Cl in an O's place, found lower starts and hadn't ended. Of the others' 14 lowest barriers, eight stayed within 0.05 eV, and six fell, by 3 to 23%, so a lower hop is often missed. Converged again in cells four times as large, in r²SCAN at the lower cutoff, 13 barriers moved by 0.06 eV (root mean square; 4% of their mean), and one of them by about 20%. Another, which moves 26 atoms, didn't converge there. At the same structures, 94 r²SCAN barriers, none of them O₂'s, differed in VASP by 0.05 eV (root mean square; 4% of their mean), and the oxide ion's by 9%. Against the RPA at the same structures, 131 barriers of F, Cl, N₂ and the oxide ion differed by 8% in r²SCAN, 4% in HSE06, 5% in DD-PBE0 and 14% in HISS (root mean squares, over their mean of 1.3 eV). These defects' prefactors weren't tested, and nor was the harmonic approximation.", "lab_check": "We know of no measured barrier or rate that is surely this defect's, so these values are unchecked.", "cell": {"atoms": "In24 Ga24 Zn24 O96", "side_Å": 13.74, "film's_density_g/cm³": 4.75}, "site": "cell 7, site 130, an O that was chosen at random, apart from its cell's others", "charges": [{"charge": "−1", "start": {"it_is": "a fluoride ion", "its_anions": [{"atom": "F", "its_metals_(and_how_many_O_each_has)": "In at 2.17 Å (4 O), In at 2.25 Å (5 O)", "Bader_charge_e": -0.8}]}, "search": "21 relaxations at neighbouring places, 20 NEBs and 17 saddles, some of which may be the same", "hops": [{"hop": "F moves to another place", "its_move_Å": 3.53, "its_metals": {"kept": "In", "lost": "In", "gained": "Ga"}, "saddles_on_the_way": 1, "film's_change": {"furthest_move": "F by 3.53 Å", "move_over_0.5_Å": "1 F, 1 Ga and 1 O", "bonds_broken": "1 Ga–O and 1 Zn–O", "bonds_made": "1 Zn–O"}, "saddle": {"its_unstable_mode_moves_most": "F", "its_anions": [{"atom": "F", "its_metals_(and_how_many_O_each_has)": "Ga at 2.06 Å (4 O), In at 2.09 Å (4 O), Zn at 2.48 Å (4 O)", "Bader_charge_e": -0.81}], "atoms_within_3.5_Å_of_the_moving_F_xyz": "F 0.00 0.00 0.00; Ga -0.21 2.01 0.38; In 0.28 -2.07 -0.13; O 0.28 1.22 2.03; O -0.47 1.94 -1.46; Zn -0.43 0.22 -2.43; O -0.53 -1.61 -1.95; O 0.22 -2.03 1.95; Ga 0.10 -0.45 2.85; O 2.36 -2.33 -0.01; O 1.34 3.20 -0.08; Ga 1.25 2.46 -2.15", "imaginary_wavenumber_cm⁻¹": 125}, "end": {"it_is": "a fluoride ion", "its_anions": [{"atom": "F", "its_metals_(and_how_many_O_each_has)": "Ga at 1.88 Å (3 O), In at 2.39 Å (4 O)", "Bader_charge_e": -0.78}]}, "end_over_the_start_eV": {"r²SCAN": -0.05, "HSE06": -0.18, "DD-PBE0": -0.15, "HISS": -0.14, "HSE06, relaxed": -0.19}, "barrier_eV": {"r²SCAN": 0.66, "HSE06": 0.64, "DD-PBE0": 0.67, "HISS": 0.7, "HSE06, relaxed": 0.64}, "barrier's_range_across_methods": {"eV": 0.06, "percent_of_their_mean": 10}, "zero-point_change_eV": 0.0, "rates": {"100 °C": {"prefactor_THz": 1.9, "log10_of_the_rate_per_second": {"r²SCAN": 3.4, "HSE06": 3.7, "DD-PBE0": 3.2, "HISS": 2.8, "HSE06, relaxed": 3.7}, "range_in_decades": 0.9}, "250 °C": {"prefactor_THz": 1.9, "log10_of_the_rate_per_second": {"r²SCAN": 5.9, "HSE06": 6.1, "DD-PBE0": 5.8, "HISS": 5.5, "HSE06, relaxed": 6.1}, "range_in_decades": 0.6}, "400 °C": {"prefactor_THz": 1.9, "log10_of_the_rate_per_second": {"r²SCAN": 7.4, "HSE06": 7.5, "DD-PBE0": 7.3, "HISS": 7.0, "HSE06, relaxed": 7.5}, "range_in_decades": 0.5}}}, {"hop": "F moves to another place", "its_move_Å": 4.21, "its_metals": {"kept": "none", "lost": "In2", "gained": "InZn"}, "saddles_on_the_way": 4, "film's_change": {"furthest_move": "F by 4.21 Å", "move_over_0.5_Å": "1 F and 3 O", "bonds_broken": "3 Zn–O", "bonds_made": "2 Zn–O"}, "saddle": {"its_unstable_mode_moves_most": "F", "its_anions": [{"atom": "F", "its_metals_(and_how_many_O_each_has)": "In at 2.13 Å (5 O)", "Bader_charge_e": -0.81}], "atoms_within_3.5_Å_of_the_moving_F_xyz": "F 0.00 0.00 0.00; In -1.18 0.76 -1.60; O -1.72 2.01 0.06; Zn -2.44 0.38 1.05; O 0.04 -2.75 -0.28; O 0.18 -0.22 -2.84; O -2.71 -0.60 -0.70; Zn 2.86 -0.60 0.14; Zn -0.10 -1.98 -2.18; In -1.87 -2.38 0.15; Ga -0.71 2.50 1.64; O 1.12 2.65 1.54; O -2.37 -1.35 1.93; O 2.63 -1.31 1.86", "imaginary_wavenumber_cm⁻¹": 86}, "end": {"it_is": "a fluoride ion", "its_anions": [{"atom": "F", "its_metals_(and_how_many_O_each_has)": "Zn at 2.02 Å (3 O), In at 2.25 Å (5 O)", "Bader_charge_e": -0.81}]}, "end_over_the_start_eV": {"r²SCAN": 0.43, "HSE06": 0.36, "DD-PBE0": 0.38, "HISS": 0.38, "HSE06, relaxed": 0.35}, "barrier_eV": {"r²SCAN": 0.74, "HSE06": 0.63, "DD-PBE0": 0.65, "HISS": 0.62, "HSE06, relaxed": 0.62}, "barrier's_range_across_methods": {"eV": 0.11, "percent_of_their_mean": 18}, "zero-point_change_eV": -0.01, "other_saddles_that_slow_it": [{"over_r²SCAN's_highest_eV": {"r²SCAN": -0.05, "HSE06": -0.01, "DD-PBE0": -0.03, "HISS": -0.02}, "imaginary_wavenumber_cm⁻¹": 56, "zero-point_change_eV": -0.01, "prefactor_THz": {"100 °C": 16.0, "250 °C": 16.0, "400 °C": 16.0}}, {"over_r²SCAN's_highest_eV": {"r²SCAN": -0.06, "HSE06": -0.02, "DD-PBE0": -0.03, "HISS": -0.03}, "imaginary_wavenumber_cm⁻¹": 60, "zero-point_change_eV": -0.01, "prefactor_THz": {"100 °C": 45.0, "250 °C": 47.0, "400 °C": 48.0}}], "rates": {"100 °C": {"prefactor_THz": 28.0, "log10_of_the_rate_per_second": {"r²SCAN": 3.3, "HSE06": 4.5, "DD-PBE0": 4.4, "HISS": 4.7, "HSE06, relaxed": 4.6}, "range_in_decades": 1.4}, "250 °C": {"prefactor_THz": 29.0, "log10_of_the_rate_per_second": {"r²SCAN": 6.1, "HSE06": 7.0, "DD-PBE0": 6.9, "HISS": 7.1, "HSE06, relaxed": 7.0}, "range_in_decades": 0.9}, "400 °C": {"prefactor_THz": 30.0, "log10_of_the_rate_per_second": {"r²SCAN": 7.7, "HSE06": 8.3, "DD-PBE0": 8.2, "HISS": 8.4, "HSE06, relaxed": 8.3}, "range_in_decades": 0.7}}, "notes": ["Its rates count the other saddles given too, while the barrier and the prefactor beside them are those of r²SCAN's highest alone. A height over it is from single points at both saddles, as the search left them, with spin tested only at a narrow gap. Relaxed HSE06 takes HSE06's."]}], "barriers_of_the_other_hops_that_were_found,_in_r²SCAN_at_the_lower_cutoff_eV": [1.18, 1.67, 2.22, 2.4]}], "note_on_the_runs": "A run of rough relaxations has up to four, with the time of all and the steps of the longest.", "run_times": ["rough r²SCAN relaxations of a search, in our DFT code, 6 runs (169 atoms): 264 to 2,576 s each on 4 vCPUs (AMD EPYC, Intel Xeon).", "rough r²SCAN bands, with their saddles and descents, in our DFT code, 20 runs (169 atoms): 261 to 4,740 s each on 4 vCPUs (AMD EPYC, AMD EPYC 9755, Intel Xeon).", "r²SCAN saddle search and single point, in our DFT code, 2 runs (169 atoms): 331 to 336 s each on 8 vCPUs (AMD EPYC).", "single points in HSE06, DD-PBE0, HISS, with the search for lower states, in our DFT code, 4 runs (169 atoms): 40 to 56 s each on one H100.", "HSE06 saddle search and single point, in our DFT code, 2 runs (169 atoms): 38 to 40 s each on one H100.", "r²SCAN relaxation and single point, in our DFT code, 2 runs (169 atoms): 279 to 368 s each on 8 vCPUs (AMD EPYC, AMD EPYC 9755).", "HSE06 relaxation and single point, in our DFT code, 2 runs (169 atoms): 25 to 27 s each on one H100.", "the whole cell's rough r²SCAN force constants, by finite differences, in our DFT code, 5 runs (169 atoms): 244 to 311 s each on one H100.", "single points in r²SCAN, HSE06, DD-PBE0, HISS, with the search for lower states, in our DFT code, 3 runs (169 atoms): 43 to 70 s each on one H100."]}